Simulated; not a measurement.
{"property": "local vibrational modes of a defect", "host": "4H-SiC", "formula": "SiC", "defect": "S on a site of C", "symbol": "S_C", "charge": "0", "space_group_of_the_host": "P6_3mc", "series": ["Local modes of an atom on a site of C in 4H-SiC", "Local modes of S_C in 4H-SiC, by charge", "Local modes of S_C(0) across hosts"], "method": "Every value is calculated by DFT, and not measured, in the plane-wave PAW program VASP 6.6.1, and is in the meta-GGA r²SCAN unless it's under another method's name. The cell has 96 sites, on the lattice of r²SCAN in our DFT code, with one mean-value k-point, a cutoff of 500 eV and the PAW files C_GW_new, S_GW and Si. Each run began with a rough one in PBEsol. The form and spin that it starts from were the lowest at this charge in HSE06, in a search of many sites, shapes and spins in our DFT code, on an earlier build, in which this charge is stable for some Fermi levels. That leaves out states whose carrier spreads into the host's bands. Such a search misses a lower form in about 4% of cases. r²SCAN relaxed that start, and moved the light atom (S#1) by ±0.02 Å along three axes. The other force constants began as the perfect supercell's in r²SCAN, with guessed springs for new bonds. Those that a local mode needs were then calculated, by further moves along it, until at least 95% of it lay along calculated moves. That analysis is by our own code. To compare methods, the screened hybrid HSE06 and the GGAs PBEsol and RPBE were each set to relax the defect in that cell, and to move one light atom there along its stiffest axis. All keep that one lattice. Each method's own would change its values. There is no dispersion term, spin–orbit coupling, temperature or zero-point expansion of the lattice.", "lab_check": "For modes of heavier atoms, r²SCAN passed a check against 45 measured lines in semiconductors, with none in an oxide. It found no mode for one. Its harmonic values of the rest were 2.0% off on average and 9% at worst, and its changes between defects in one host were 8% off, with the right sign in 269 of the 270 that were over 3%. HSE06 was about 2% off, and PBEsol and RPBE 3 to 4% too low. Over both H and heavier atoms, 45 isotope shifts were 4.6% off. Most of the measured lines were read in abstracts, reviews and tables, and no mode in a gap of the host's bands was among them.", "known_error": "In 95 defects in oxides, nitrides and other crystals with wide gaps, a cell of about twice this size changed local modes by 0.5% on average and 2.6% at most, but for one that relaxed otherwise. A 2×2×2 k-mesh changed those of about 120 defects by 0.2% on average and 3% at most. Harder PAW files at 950 eV changed 115 defects' modes by 0.5% on average and 7% at most. Moving every atom changed three defects' by at most 0.2%. A mode near a band's edge can count as local in one cell and not in another, and one can be missed if it's weakly localised, above all in a gap, or if it lies mostly on a displaced neighbour. Under 1,000 cm⁻¹ HSE06's values, which come from its forces, are now and then rough. ", "definitions": "A local mode here lies outside the perfect crystal's phonon bands (over 1% above their top, or in a gap and 2.5% clear of them), and has at least 30% of its kinetic energy on the light atoms and their neighbours. The defect's other atoms may have modes of their own, which are given apart, and only where they were calculated and lie over 2% above the bands. The point group is that of the atoms within about 3 Å of the defect, to 0.05 Å. Modes that it makes degenerate are given as one, at their mean, since the cell's shape and its k-points can split them, and can lower the point group too. Wavenumbers are harmonic unless they're called anharmonic, and are for each element's commonest isotope. Whether a mode shows in infrared absorption or Raman scattering isn't calculated. A light atom's force constants and own wavenumbers are with every other atom held, along its three principal axes, and aren't lines of a spectrum. Its quartiles are those of the wavenumbers among which its kinetic energy along that axis is shared once all atoms move. Inside the host's bands these are rough, since they rest mostly on the perfect crystal's force constants, and are no sharp lines. A small v is a vacancy.", "notes": ["PBEsol has no values, as by our test it relaxed to another structure, or put the unpaired electrons elsewhere."], "structure_in_r²SCAN": {"shape": "One S lies on a 4-fold site of C, with 4 Si at 2.17 to 2.45 Å. Of the host's other atoms, these have drawn together: Si–Si from 3.08 to 2.53 Å, Si–Si from 3.08 to 2.55 Å and Si–Si from 3.08 to 2.55 Å.", "point_group": "Cs", "atoms_Å": {"S#1": "0.000 0.000 0.000", "Si#2": "-1.750 -1.083 0.676", "Si#3": "0.005 -0.067 -2.167", "Si#4": "1.759 -1.077 0.675", "Si#5": "0.007 2.312 0.811"}, "largest_force_left_eV/Å": 0.003}, "electrons_in_r²SCAN": {"net_spin_μB": 0, "least_gap_within_one_spin_at_the_k_point_eV": 0.9, "energies_of_other_net_spins_above_it_unrelaxed_eV": {"2 μB": 0.81}}, "top_of_the_host's_phonon_bands_in_r²SCAN": "956 cm⁻¹, from the force constants of a perfect cell of 160 sites. Those lack the long-range field of the longest longitudinal optical waves, which may lie higher, or in a gap. Without that field a gap among the optical bands can also close, and a mode in it then isn't listed.", "local_modes": "In r²SCAN none was found about S#1, whose motion is shared among the host's own modes, or only weakly localised.", "light_atoms_in_r²SCAN": [{"atom": "S#1", "neighbours_Å": {"Si#2": 2.166, "Si#3": 2.168, "Si#4": 2.171, "Si#5": 2.45}, "principal_axes": [{"axis": "-0.09 0.34 -0.94", "force_constant_eV/Å²": 20.3, "own_wavenumber_cm⁻¹": 416, "quartiles_cm⁻¹": [290, 400, 510]}, {"axis": "1.00 0.05 -0.07", "force_constant_eV/Å²": 20.0, "own_wavenumber_cm⁻¹": 413, "quartiles_cm⁻¹": [270, 390, 520]}, {"axis": "0.02 -0.94 -0.34", "force_constant_eV/Å²": 13.1, "own_wavenumber_cm⁻¹": 334, "quartiles_cm⁻¹": [260, 310, 350]}]}], "own_wavenumber_of_S#1_along_its_stiffest_axis": {"by_method_cm⁻¹": {"r²SCAN": 416, "HSE06": 417, "RPBE": 400}, "methods'_range_as_%_of_their_mean": 4.1}, "bonds_by_method_Å": {"mean from S#1 to Si#2, Si#3 and Si#4": {"r²SCAN": 2.168, "HSE06": 2.168, "RPBE": 2.193}}, "host_crystal": {"primitive_cell_Å": ["3.0779 0.0000 0.0000", "-1.5390 2.6655 0.0000", "0.0000 0.0000 10.0772"], "supercell_matrices": {"96 sites": [[4, 2, 0], [-2, 2, 0], [1, 2, 1]]}}, "run_times": ["r²SCAN relaxation, force constants and local modes, in VASP, in the small cell (96 atoms): 676 s on 16 vCPUs (AMD EPYC).", "HSE06 relaxation and displacements, in VASP, in the small cell (96 atoms): 615 s on 32 vCPUs (Intel Xeon).", "PBEsol relaxation and displacements, in VASP, in the small cell (96 atoms): 316 s on 16 vCPUs (AMD EPYC).", "RPBE relaxation and displacements, in VASP, in the small cell (96 atoms): 394 s on 16 vCPUs (AMD EPYC).", "r²SCAN single point at another spin, in VASP, in the small cell (96 atoms): 153 s on 16 vCPUs (AMD EPYC)."]}